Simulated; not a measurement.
{"formula": "Cu2ZnF8", "space_group": "P2_1/c", "property": "elastic stiffness", "method": {"name": "r²SCAN, from the stresses under strains of about 1% with the atoms relaxed, at 0 K", "program": "dft", "known_error": "In our tests of r²SCAN on semiconductors and insulators without moments, the bulk modulus was typically 6% from the measured one (167 crystals), and the shear modulus 4%, mostly too high (57)."}, "notes": ["The constants are the independent ones, in Voigt's notation, with x along a and y in the plane of a and b.", "The first three moduli are a polycrystal's, as Hill's means of Reuss's and Voigt's bounds, and they give the sound speeds and the Debye temperature. The hydrostatic bulk modulus is a single crystal's, in the limit of zero pressure. The minimum conductivity is Cahill's estimate of what vibrations alone would carry in the same solid fully disordered, at high temperature, and isn't the crystal's.", "An elastically stable crystal can still have unstable vibrations.", "The remaining notes are on the crystal's structure and ground state.", "In our tests on oxides and fluorides of Cu or Ag that is beyond divalent, the gap in r²SCAN was typically 45 to 65% narrower than HSE06's, which may itself be too wide."], "caution": "Some of these results are doubtful; see the notes after them.", "values": {"bulk_modulus_GPa": 44.7, "shear_modulus_GPa": 20.9, "young_modulus_GPa": 54.2, "poisson_ratio": 0.3, "elastically_stable": true, "elastic_constants_GPa": {"C11": 91.1, "C12": 22.9, "C13": 45.1, "C22": 49.7, "C23": 26.6, "C33": 111, "C44": 19.2, "C55": 40.1, "C66": 9.1, "C15": 3.9, "C25": 3.3, "C35": 13.8, "C46": 3.2}, "density_g_per_cm3": 4.35, "hydrostatic_bulk_modulus_GPa": 40.3, "bulk_modulus_bounds_GPa": [40.3, 49.0], "shear_modulus_bounds_GPa": [17.6, 24.2], "universal_anisotropy_index": 2.1, "bulk_over_shear_modulus": 2.14, "young_moduli_along_x_y_z_GPa": [69.3, 41.3, 80.3], "linear_compressibilities_along_x_y_z_per_TPa": [5.42, 16.0, 3.34], "longitudinal_sound_speed_km_per_s": 4.08, "transverse_sound_speed_km_per_s": 2.19, "mean_sound_speed_km_per_s": 2.45, "debye_temperature_K": 319, "minimum_lattice_thermal_conductivity_W_per_m_K": 0.9}, "structure": {"cell": {"a": 5.303, "b": 4.926, "c": 10.636, "beta": 108.76}, "sites": [["Cu", "4e", 0.3719, 0.2404, 0.3148], ["Zn", "2a", 0, 0, 0], ["F", "4e", 0.0859, 0.2029, 0.1736], ["F", "4e", 0.1715, 0.2224, 0.4193], ["F", "4e", 0.3413, 0.7154, 0.5452], ["F", "4e", 0.4293, 0.7493, 0.2884]], "relaxed_in": "r²SCAN", "starting_structure": "a guess, made by putting other elements into another crystal's structure, and relaxing or resizing it with learned potentials"}, "ground_state": {"method": "r²SCAN", "program": "dft", "energy_above_hull_meV_per_atom": 94, "magnetic_order": "none"}, "notes_on_the_results": {"notes": ["The crystal is so anisotropic that its polycrystal's shear modulus, and what follows from that, is only a rough guide."]}, "run_times": {"this_property": ["r²SCAN relaxation in a fixed cell for the elastic constants, 9 runs (22 atoms, 196 k-points): from 17 s (2 steps) to 52 s (4 steps) on 16 vCPUs (AMD EPYC), summing to 4.9 min.", "r²SCAN single point for the elastic constants (22 atoms, 196 k-points): 13 s on 16 vCPUs (AMD EPYC).", "Together these used 82 vCPU-minutes."]}}